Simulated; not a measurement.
{"subject": "a clean grain boundary", "material": "NiAl (CsCl type)", "boundary": "Σ59 (7-13)[11-2] symmetric tilt boundary", "method": "Plane-wave PAW DFT in our DFT code, at 0 K, without vibrations or spin–orbit coupling. The cell is a periodic bicrystal of 132 atoms, with two equivalent boundaries about 13 Å apart. r²SCAN relaxed its atoms (to 0.01 eV/Å, from a shaken start in place of the program's test for saddles) and its third vector, with the other two held at r²SCAN's bulk lattice. The boundary's energy is the bicrystal's excess over the perfect crystal, on the same k-points in the plane. The work of separation is the energy to part one boundary into two faces in the same repeat, so it has no plastic work and no larger reconstruction. The faces are as the cut leaves them, and may keep part of the boundary. They may also be rough, or rebuild within that repeat as they relax. r²SCAN relaxed the faces on a coarser mesh, and their energy is on the bicrystal's. The values in PBEsol and RPBE are single points on r²SCAN's structures, scaled evenly to each method's own bulk volume. The bicrystal's mesh has 56 k-points, a Gaussian smearing of 0.15 eV is extrapolated to none, and the smooth cutoff's middle is 480 eV in r²SCAN, 450 eV in PBEsol and 450 eV in RPBE. The search for lower electronic states was on for these energies.", "search": "Potentials only proposed the structures. 1,698 trials, many with annealing, varied the grains' slide and the boundary's number of atoms, in one coincidence cell alone, at the crystal's own composition. Most ran on the learned potential NEP89, and the learned potential PET-MAD ranked the best. The first two searches, which were independent, ended on the same energy. r²SCAN relaxed 4 candidates, and this is the lowest that ended soundly, or the simplest within 0.003 J/m² plus 0.7% of it. The cut is the weaker in r²SCAN of the two weakest that the potential found in 371 trials. It tried flat and wavy cuts, and others from annealing which side each atom goes to, on a fitted count of broken bonds.", "lab_check": "Our energies of conducting compounds' boundaries have no lab check, as we found no usable measurement.", "our_tests": "These are of samples from all our crystals. Of 62 boundaries searched again, about three times as long and from other seeds, 4 fell by 3 to 5% in energy and no other by over 1%. In 30, grains 1.7 times as thick changed the energy by 1.3% on average (at most 6.5%), and the excess volume by 0.03 Å (10% of its mean). Relaxing 13 again, with no symmetry and the program's own tolerances and test for saddles, left 12 within 0.5%, while one grain of the other transformed. On six, VASP's r²SCAN was within 3% of our DFT code's in the work of separation, and in the energy within 4%, or 0.003 J/m² for a twin of 0.02.", "doubts": ["Its work of separation is an upper bound, as a larger repeat or a further search may find a weaker cut."], "geometry": {"relation": "The upper grain is the lower one turned by 180° about the boundary's normal.", "disorientation_deg": 46.0, "lower_grain's_directions": {"x": "[11-2]", "y": "[-1 17 8]"}, "r²SCAN_lattice_constants_A": [2.864, 2.864, 2.864], "in_series": ["symmetric tilt about [11-2], at 85.1° (the tilt angle, which is 0° on (1-10))"]}, "boundary_energy_J_m2": {"r²SCAN": 1.327, "PBEsol": 1.223, "RPBE": 1.097}, "work_of_separation_J_m2": {"r²SCAN": 3.33, "PBEsol": 3.5, "RPBE": 2.68}, "agreement": "The methods agree on the sign of the boundary's energy, and span 17% of r²SCAN's value. The methods agree on the sign of the work of separation, and span 25% of r²SCAN's value.", "r²SCAN_plain_faces": {"about": "r²SCAN relaxed the perfect crystal's slab, 14 Å thick or more and in its smallest repeat, at the flat cut on this plane that the potential found weakest. Where the grains' planes differ, it's the mean of their two slabs. The work to those faces is the work of that cleaving less the boundary's energy.", "work_of_cleaving_the_perfect_crystal_J_m2": 4.61, "work_of_separation_to_those_faces_J_m2": 3.29}, "r²SCAN_form": {"about": "A bond joins unlike atoms within 3.1 Å, so any between like atoms go uncounted. An atom is disturbed if its nearest shells, of twelve or more atoms, lie, as a root mean square, over a tenth of the shortest bond from their places in either grain. A hole's radius is the distance from its middle to the nearest nucleus. Counts are for one boundary.", "excess_volume_A3_per_A2": 0.35, "repeat_in_coincidence_cells": 1, "repeat's_area_A2": 63.0, "the_boundary's_plane_is": "no mirror or glide plane", "disturbed_atoms_per_nm2": 44.4, "net_bonds_missing_per_nm2": 22.2, "bonds_cut_in_separation_per_nm2": 22.2, "shortest_distances_A": {"bicrystal": {"Al–Al": 2.67, "Al–Ni": 2.26, "Ni–Ni": 2.34}, "bulk": {"Al–Al": 2.86, "Al–Ni": 2.48, "Ni–Ni": 2.86}}, "roomiest_hole's_radius_A": {"bicrystal": 2.1, "bulk": 1.6}}, "r²SCAN_sites": {"about": "The 12 most disturbed of the boundary's unlike sites, and then the bulk's.", "columns": ["element", "height_over_the_boundary_A", "in_each_repeat", "bonds", "shortest_bond_A", "mean_bond_A", "voronoi_volume_A3", "bader_charge_e"], "rows": [["Ni", 0.23, 1, 7, 2.36, 2.57, 12.4, -1.42], ["Al", -0.88, 1, 6, 2.38, 2.5, 14.1, 1.65], ["Al", -0.15, 1, 6, 2.49, 2.55, 14.2, 1.5], ["Al", -0.79, 1, 7, 2.26, 2.45, 12.4, 1.88], ["Ni", -0.96, 1, 6, 2.28, 2.41, 11.8, -2.05], ["Ni", 0.23, 1, 7, 2.45, 2.61, 13.0, -1.2], ["Al", 0.45, 1, 7, 2.44, 2.58, 13.7, 1.64], ["Al", 1.3, 1, 7, 2.28, 2.51, 12.8, 1.79], ["Ni", -1.79, 1, 6, 2.31, 2.4, 11.2, -2.11], ["Ni", 1.41, 1, 6, 2.26, 2.38, 11.4, -2.13], ["Ni", -1.01, 1, 8, 2.41, 2.58, 12.7, -1.52], ["Ni", 0.15, 1, 6, 2.35, 2.45, 11.6, -1.99], ["Ni", "bulk", null, 8, 2.48, 2.48, 11.7, -1.94], ["Al", "bulk", null, 8, 2.48, 2.48, 11.7, 1.94]]}, "r²SCAN_other_forms": [{"repeat_in_coincidence_cells": 1, "boundary_energy_J_m2": 1.355, "excess_volume_A3_per_A2": 0.36}, {"repeat_in_coincidence_cells": 1, "boundary_energy_J_m2": 1.381, "excess_volume_A3_per_A2": 0.37}], "r²SCAN_structure": {"about": "The relaxed bicrystal, in Cartesian Å. One boundary lies at z = 12.66, and the other at about 0.", "cell": [[7.015, 0.0, 0.0], [1.169, 8.98, 0.0], [0.0, 0.0, 25.31]], "atoms": ["Ni 6.34 3.21 0.15", "Ni 5.19 0.69 0.23", "Ni 2.91 6.38 0.23", "Al 1.65 4.02 0.45", "Al 0.52 1.23 0.66", "Al 7.65 7.54 1.30", "Ni 3.89 4.33 1.41", "Ni 2.78 1.88 1.48", "Al 6.30 5.09 1.57", "Ni 2.93 8.39 1.64", "Al 5.13 2.39 1.99", "Al 5.22 8.85 2.27", "Ni 1.68 5.59 2.32", "Ni 0.47 3.04 2.51", "Al 4.02 6.35 2.61", "Ni 6.37 0.47 2.82", "Al 2.75 3.59 3.25", "Ni 6.41 6.84 3.29", "Al 1.65 1.05 3.47", "Ni 5.14 4.27 3.67", "Al 1.73 7.51 3.83", "Ni 3.99 1.64 4.04", "Al 7.50 4.85 4.25", "Ni 4.08 8.08 4.36", "Al 6.32 2.27 4.57", "Ni 2.86 5.51 4.78", "Al 6.39 8.68 4.93", "Ni 1.60 2.84 5.20", "Al 5.20 6.10 5.31", "Ni 0.50 0.32 5.55", "Al 3.98 3.48 5.72", "Ni 7.55 6.72 5.90", "Al 2.83 0.90 6.09", "Ni 6.32 4.08 6.25", "Al 2.86 7.33 6.44", "Ni 5.17 1.50 6.65", "Al 1.66 4.72 6.83", "Ni 5.21 7.93 6.98", "Al 0.47 2.13 7.24", "Ni 4.02 5.32 7.32", "Al 7.51 8.52 7.59", "Ni 2.83 2.73 7.77", "Al 6.35 5.95 7.93", "Ni 1.64 0.15 8.16", "Al 5.16 3.34 8.33", "Ni 1.66 6.57 8.50", "Al 4.00 0.75 8.69", "Ni 7.48 4.01 8.88", "Al 4.04 7.17 8.96", "Ni 6.33 1.30 9.29", "Al 2.81 4.54 9.41", "Ni 6.33 7.77 9.68", "Al 1.67 2.01 9.80", "Ni 5.20 5.25 9.97", "Al 1.65 8.32 10.31", "Ni 4.00 2.50 10.40", "Al 7.56 5.79 10.64", "Ni 4.01 8.97 10.66", "Al 6.31 3.20 10.85", "Ni 2.95 6.44 10.86", "Al 5.17 0.57 11.46", "Ni 1.53 3.63 11.65", "Ni 0.49 1.23 11.69", "Al 5.07 7.05 11.77", "Al 3.86 4.40 11.86", "Al 2.90 1.66 12.50", "Ni 1.84 5.77 12.81", "Ni 3.00 8.29 12.88", "Ni 5.27 2.60 12.88", "Al 6.54 4.96 13.11", "Al 7.66 7.75 13.31", "Al 0.54 1.44 13.96", "Ni 4.30 4.66 14.06", "Ni 5.40 7.10 14.14", "Al 1.89 3.89 14.22", "Ni 5.25 0.59 14.30", "Al 3.05 6.59 14.65", "Al 2.96 0.13 14.92", "Ni 6.50 3.39 14.97", "Ni 7.71 5.94 15.16", "Al 4.17 2.63 15.27", "Ni 1.81 8.51 15.47", "Al 5.43 5.39 15.91", "Ni 1.77 2.14 15.95", "Al 6.53 7.93 16.12", "Ni 3.04 4.71 16.33", "Al 6.45 1.47 16.49", "Ni 4.20 7.34 16.69", "Al 0.69 4.13 16.90", "Ni 4.11 0.90 17.02", "Al 1.86 6.71 17.22", "Ni 5.32 3.47 17.44", "Al 1.80 0.30 17.58", "Ni 6.59 6.14 17.86", "Al 2.99 2.88 17.97", "Ni 7.68 8.66 18.20", "Al 4.20 5.50 18.37", "Ni 0.63 2.26 18.56", "Al 5.35 8.08 18.74", "Ni 1.87 4.90 18.90", "Al 5.33 1.65 19.09", "Ni 3.01 7.48 19.30", "Al 6.52 4.26 19.48", "Ni 2.97 1.05 19.63", "Al 7.72 6.85 19.90", "Ni 4.17 3.66 19.98", "Al 0.67 0.46 20.24", "Ni 5.35 6.25 20.42", "Al 1.83 3.03 20.58", "Ni 6.54 8.83 20.82", "Al 3.03 5.64 20.98", "Ni 6.53 2.41 21.16", "Al 4.18 8.23 21.34", "Ni 0.71 4.97 21.53", "Al 4.14 1.81 21.61", "Ni 1.86 7.68 21.95", "Al 5.37 4.44 22.06", "Ni 1.85 1.21 22.33", "Al 6.52 6.97 22.45", "Ni 2.98 3.73 22.62", "Al 6.53 0.66 22.96", "Ni 4.19 6.48 23.06", "Al 0.62 3.19 23.29", "Ni 4.18 0.01 23.32", "Al 1.87 5.78 23.51", "Ni 5.23 2.54 23.52", "Al 3.01 8.41 24.11", "Ni 6.65 5.35 24.30", "Ni 7.70 7.75 24.35", "Al 3.11 1.93 24.43", "Al 4.32 4.58 24.52", "Al 5.28 7.32 25.16"]}, "run_times": ["search for the boundary's low forms, on the learned potential NEP89 (in LAMMPS) and the learned potential PET-MAD, 2 runs: 1,314 to 1,569 s each on 16 vCPUs (AMD EPYC).", "r²SCAN relaxation of the bulk, in our DFT code (2 atoms): 13 s on 16 vCPUs (AMD EPYC).", "r²SCAN relaxation of one form of the boundary, with single points of it and of the perfect crystal, in our DFT code, 2 runs (132 atoms): 326 to 358 s each on 32 vCPUs (AMD EPYC).", "r²SCAN relaxation of one form of the boundary, with single points of it and of the perfect crystal, in our DFT code, 2 runs (128 atoms): 443 to 592 s each on 16 vCPUs (AMD EPYC, Intel Xeon).", "r²SCAN single points of the bicrystal and the perfect crystal, in our DFT code, 3 runs (128 to 132 atoms): 655 to 828 s each on 32 vCPUs (AMD EPYC).", "search for the weakest cut, on the learned potential PET-MAD (132 atoms): 193 s on 16 vCPUs (AMD EPYC).", "r²SCAN relaxation and single point of the cleaved cell, in our DFT code, 2 runs (132 atoms): 1,107 to 1,374 s each on 32 vCPUs (AMD EPYC, Intel Xeon).", "search for the weakest cut, by annealing on broken bonds and then on the learned potential PET-MAD (132 atoms): 220 s on 16 vCPUs (AMD EPYC).", "r²SCAN relaxation and single point of the cleaved cell, in our DFT code, 3 runs (76 to 132 atoms): 51 to 79 s each on one H100.", "PBEsol relaxation of the bulk, in our DFT code (2 atoms): 12 s on 16 vCPUs (AMD EPYC).", "PBEsol single points of the bicrystal and the perfect crystal, in our DFT code (132 atoms): 512 s on 32 vCPUs (AMD EPYC).", "PBEsol single point of the cleaved cell, in our DFT code (132 atoms): 25 s on one H100.", "RPBE relaxation of the bulk, in our DFT code (2 atoms): 17 s on 16 vCPUs (AMD EPYC).", "RPBE single points of the bicrystal and the perfect crystal, in our DFT code (132 atoms): 623 s on 32 vCPUs (AMD EPYC).", "RPBE single point of the cleaved cell, in our DFT code (132 atoms): 28 s on one H100.", "search for the perfect crystal's weakest flat cut, on the learned potential PET-MAD (76 atoms): 23 s on 8 vCPUs (AMD EPYC)."]}